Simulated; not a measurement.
{"formula": "ZrPd3Au2", "space_group": "Cmmm", "property": "Bader charges", "method": {"name": "r²SCAN, with Bader's analysis of the density", "program": "our DFT code", "known_error": "In our tests on over 100 crystals, our DFT code's and VASP's mean charges of an element differed by 0.01 e in the median, and by about 0.3 e at most, in perchlorates, where our DFT code's match a calculation with all the electrons."}, "notes": ["Sites are numbered by element in the order of the structure's list, and are given only where an element's atoms differ by 0.05 e or more.", "A Bader charge is not an oxidation state: in a salt it's usually smaller, and in an alloy it also counts how the atoms share the space.", "Our own script averages the atoms' charges, and gives any maximum of the density on a bond between two like atoms of a non-metal or metalloid to those atoms.", "Electrons between the atoms, as in an electride, count as an atom's unless the density has a maximum there.", "The values leave out spin–orbit coupling."], "values": {"mean_charges_e": {"Zr": 1.86, "Pd": -0.32, "Au": -0.45}, "charges_of_unlike_sites_e": {"Pd1": -0.46, "Pd2": -0.25}, "mean_basin_volumes_Å3": {"Zr": 12.3, "Pd": 16.5, "Au": 18.7}}, "structure": {"cell": {"a": 4.078, "b": 12.4, "c": 3.926}, "sites": [["Zr", "2a", 0, 0, 0], ["Pd", "2c", 0.5, 0, 0.5], ["Pd", "4j", 0, 0.1633, 0.5], ["Au", "4i", 0, 0.3359, 0]], "relaxed_in": "r²SCAN", "starting_structure": "a guess, made by putting other elements into another crystal's structure, and relaxing or resizing it with learned potentials"}, "ground_state": {"method": "r²SCAN", "program": "our DFT code", "energy_above_hull_meV_per_atom": 0, "magnetic_order": "none"}, "run_times": {"this_property": ["Our DFT code, r²SCAN single point with Bader charges (6 atoms, 864 k-points): 21 s on 4 vCPUs (AMD EPYC)."]}}